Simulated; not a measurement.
{"series": "Adsorption of the hydrides of Si, P, S and Cl on hydroxylated monoclinic ZrO₂(-111), with 4.5 bridging OH per nm², beyond DFT", "what_changes": "the element", "about": "These values are gathered from the members' own records, and the series may have further members that aren't given here. A pair of members is compared in the methods that have both. The methods disagree on it if two put it in opposite orders, each by more than any stated margin, and it's otherwise too close to tell if one is within that margin. Signs are counted likewise. A percentage is null where the mean size is within the margin. Agreement between methods doesn't show that they're right.", "quantities": [{"quantity": "adsorption energy, in eV", "methods_and_checks": ["Plane-wave PAW DFT, with one adsorbate in a periodic slab's cell. A learned potential proposed the poses, r²SCAN+rVV10 relaxed the best, and the other functionals took its lowest structure, which they relaxed again on metals and left as it was elsewhere, so another form may be lower in them. Each value is for the lowest structure found in which the adsorbate stays whole, counted from the clean slab and the free adsorbate, and is negative for binding. A member that reacted in every start, or in effect in its lowest structure, is missing. Reactions weren't searched for and no barrier was calculated, so a member with no remark on a lower product may be only metastable too. Members can also differ in their cell, as each one's coverage shows, and unlike surfaces in their slab's thickness and in how fully they're ended. The methods beyond DFT are single points on r²SCAN+rVV10's structures. The RPA takes the whole slab and PBEsol's orbitals, and rSE adds renormalised single excitations. A CCSD(T)-corrected value is RPA+rSE's on the slab, or failing that r²SCAN+rVV10's, plus CCSD(T)'s difference from it on a capped cluster."], "members": [{"member": "SiH4", "note": "0.8 per nm²; H bonded to the surface's Zr at 2.04 Å, with 1 Zr–O bond of the slab opened; in r²SCAN+rVV10 its class is unchecked against measurements; in RPA+rSE its class is unchecked against measurements", "RPA+rSE": -0.55, "RPA": -0.53, "r²SCAN+rVV10": -0.84, "rev-vdW-DF2": -0.53, "RPBE-D3": -0.41, "HSE06-D3": -1.15, "ωB97M-V": -0.77}, {"member": "PH3", "note": "0.8 per nm²; P bonded to the surface's Zr at 2.95 Å; in r²SCAN+rVV10 its class is unchecked against measurements; in RPA+rSE its class is unchecked against measurements", "RPA+rSE": -0.63, "RPA": -0.52, "r²SCAN+rVV10": -0.6, "rev-vdW-DF2": -0.53, "RPBE-D3": -0.51, "HSE06-D3": -0.72, "ωB97M-V": -0.62}, {"member": "H2S", "note": "0.8 per nm²; S bonded to the surface's Zr at 2.92 Å, hydrogen-bonded; the search also met a lower product of a reaction, at -1.19 eV in r²SCAN+rVV10; in r²SCAN+rVV10 its class is unchecked against measurements; in RPA+rSE its class is unchecked against measurements", "RPA+rSE": -0.72, "RPA": -0.59, "r²SCAN+rVV10": -0.72, "rev-vdW-DF2": -0.63, "RPBE-D3": -0.61, "HSE06-D3": -0.79, "ωB97M-V": -0.71}], "agreement": {"margin": 0.05, "all methods": {"on_each_member's_sign": {"agree": 3, "disagree": 0}, "on_each_pair's_order": {"agree": 1, "disagree": 2}}, "RPA against RPA+rSE": {"on_each_member's_sign": {"agree": 3, "disagree": 0}, "on_each_pair's_order": {"agree": 2, "disagree": 0, "too_close_to_tell": 1}, "mean_difference": 0.0867, "mean_absolute_difference_as_percent_of_the_mean_size": 13.7, "mean_absolute_difference_in_changes_between_members_as_percent_of_their_mean_size": 64.7}, "r²SCAN+rVV10 against RPA+rSE": {"on_each_member's_sign": {"agree": 3, "disagree": 0}, "on_each_pair's_order": {"agree": 1, "disagree": 2}, "mean_difference": -0.0867, "mean_absolute_difference_as_percent_of_the_mean_size": 16.8, "mean_absolute_difference_in_changes_between_members_as_percent_of_their_mean_size": 188.2}, "rev-vdW-DF2 against RPA+rSE": {"on_each_member's_sign": {"agree": 3, "disagree": 0}, "on_each_pair's_order": {"agree": 2, "disagree": 0, "too_close_to_tell": 1}, "mean_difference": 0.07, "mean_absolute_difference_as_percent_of_the_mean_size": 11.1, "mean_absolute_difference_in_changes_between_members_as_percent_of_their_mean_size": 47.1}, "RPBE-D3 against RPA+rSE": {"on_each_member's_sign": {"agree": 3, "disagree": 0}, "on_each_pair's_order": {"agree": 3, "disagree": 0}, "mean_difference": 0.123, "mean_absolute_difference_as_percent_of_the_mean_size": 19.5, "mean_absolute_difference_in_changes_between_members_as_percent_of_their_mean_size": 17.6}, "HSE06-D3 against RPA+rSE": {"on_each_member's_sign": {"agree": 3, "disagree": 0}, "on_each_pair's_order": {"agree": 1, "disagree": 2}, "mean_difference": -0.253, "mean_absolute_difference_as_percent_of_the_mean_size": 40.0, "mean_absolute_difference_in_changes_between_members_as_percent_of_their_mean_size": 311.8}, "ωB97M-V against RPA+rSE": {"on_each_member's_sign": {"agree": 3, "disagree": 0}, "on_each_pair's_order": {"agree": 1, "disagree": 2}, "mean_difference": -0.0667, "mean_absolute_difference_as_percent_of_the_mean_size": 12.6, "mean_absolute_difference_in_changes_between_members_as_percent_of_their_mean_size": 135.3}}}]}